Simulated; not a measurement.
{"material": "Pca2₁ ZrO₂(100) on R-3m BaGeF₆(10-10)", "family": "junctions of semiconductors and insulators", "design": {"substrate": "BaGeF6", "film": "ZrO2 Pca2_1", "fit": 1}, "method": "One abrupt interface between two stoichiometric slabs in vacuum, at 0 K, with the film strained to the substrate. Indices are on the axes of each space group's standard setting. Each crystal was relaxed beforehand in r²SCAN+rVV10 in VASP. The learned potential PET-MAD ranked its faces and endings, and with D3 chose the arrangement, and but for magnetic metals and some other magnets set the film's thinning and inner displacements and each slab's far face, which DFT holds as they are. r²SCAN+rVV10 in our DFT code (PAW, 480 eV, dipole correction) relaxed up to 6 Å on each side of the interface, and the same atoms of each slab alone, for up to three pairs of endings. The values are those of the pair with the highest work of separation less the cost of its two cuts, which is the potential's less what the bare slabs gain in DFT. Band edges are those of the unstrained bulk crystals in HSE06, plus any spin–orbit shift from r²SCAN in VASP, lined up by the atoms' potentials in each slab's middle, and followed to the interface along any field there.", "check_against_measurements": {"summary": "The valence offsets were compared with published measurements on 103 pairs, whatever face was measured, and the conduction offsets on 40, many of them derived from measured gaps. They were 0.91 and 0.93 eV off (root mean square). Half of the valence offsets were within 0.38 eV, but 19 missed by over 1 eV, and the worst by 3.9 eV. Sorted afterwards, those with a face that is said to be made neutral by a partly filled plane, or with a warning of a field, did no better than predicting no change, and those with a gap of over 6 eV were about 1.2 eV off. The work and the dipole are unchecked. About a fifth of the library was added after this comparison: most of its magnets, ordered alloys and semimetals, every crystal of over 24 atoms, and those with Pr, Nd or a noble gas.", "properties": {"valence offset": {"bar": "missed, with a mean error in a change of 0.92 eV, against a bar of 0.35 and 1.76 for predicting no change", "least_change_taken_as_resolved": "0.95 eV"}, "conduction offset": {"bar": "missed, with a mean error in a change of 0.70 eV, against a bar of 0.35 and 1.42 for predicting no change", "least_change_taken_as_resolved": "0.95 eV"}}}, "warnings": ["Nothing tests how far the two crystals would react in time, or whether this interface could be grown. Other faces, endings or oxygen contents can give very different values."], "caution": "Some of these results are doubtful; see the notes after them.", "substrate": {"formula": "BaGeF6", "space_group": "R-3m", "lattice_lengths_A": [7.271, 7.271, 7.058], "face": "(10-10)", "cells_in_the_ending": 1, "outer_planes_before_relaxing": "F, F₂ at 0.7 Å, BaGe at 1.4 Å, F₃ at 2.1 Å (the cut goes through a plane of F₃, and leaves it partly filled, with F)", "on_the_relaxed_bare_face": "each element's outermost atom lies at a depth of 0.0 Å for F, 1.3 Å for Ge and 1.5 Å for Ba", "hse06_gap_eV": 8.56, "r2scan_rvv10_gap_without_spin_orbit_coupling_eV": 7.0, "spin_orbit_coupling_included": true, "bare_ionisation_energy_eV": 10.75, "bare_electron_affinity_eV": 2.2}, "film": {"formula": "ZrO2", "space_group": "Pca2_1", "lattice_lengths_A": [5.272, 5.064, 5.085], "face": "(100)", "cells_in_the_ending": 1, "outer_planes_before_relaxing": "O, O at 0.5 Å, Zr at 1.1 Å, Zr at 1.4 Å (the cut goes through a plane of O₂, and leaves it partly filled, with O)", "on_the_relaxed_bare_face": "each element's outermost atom lies at a depth of 0.0 Å for O and 0.9 Å for Zr", "note": "The lattice lengths are the unstrained crystal's, and the bare levels the strained film's.", "hse06_gap_eV": 5.5, "r2scan_rvv10_gap_without_spin_orbit_coupling_eV": 4.39, "spin_orbit_coupling_included": true, "bare_ionisation_energy_eV": 8.4, "bare_electron_affinity_eV": 2.9}, "fit": "2 cells of ZrO₂(100) on 1 of BaGeF₆(10-10), with [01-1] along [0001], in 51.3 Å² and 156 atoms; the film is strained by +1.3% and −1.7% in the plane and +0.3% along its normal", "values": {"valence_offset_eV": 3.4, "conduction_offset_eV": 0.34, "work_of_separation_J_per_m2": 0.5, "shortest_distance_across_A": 2.39, "interface_dipole_eV": 1.04, "alignment": "staggered (type II), with the lower conduction edge in BaGeF₆ and the higher valence edge in ZrO₂"}, "standard_errors": {}, "definitions": {"valence_offset_eV": "The film's valence edge less the substrate's.", "conduction_offset_eV": "The film's conduction edge less the substrate's.", "work_of_separation_J_per_m2": "The energy to part the interface into two relaxed slabs, with the film still strained.", "shortest_distance_across_A": "The shortest distance between an atom of the substrate and one of the film.", "interface_dipole_eV": "How far joining raises the film's levels against the substrate's, from where a common vacuum level puts them."}, "search": ["the learned potential PET-MAD, with D3's dispersion, relaxed 32 placings, and has a work of separation of 0.54 J/m² for this one", "BaGeF₆ ends, before relaxing and in one cell of its face, in F, F₂ at 0.7 Å, BaGe at 1.4 Å, F₃ at 2.1 Å (the cut goes through a plane of F₃, and leaves it partly filled, with F)", "ZrO₂ ends, before relaxing and in one cell of its face, in O, O at 0.5 Å, Zr at 1.1 Å, Zr at 1.4 Å (the cut goes through a plane of O₂, and leaves it partly filled, with O)"], "other_endings": [], "bonding": "shortest distance across 2.39 Å (Zr–F, the film's atom first); contacts within 1.17 times their covalent radii and 0.7 Å of both atoms' shortest: Zr–F 3.9 per nm² at 2.39–2.44 Å, O–Ba 1.9 per nm² at 2.67 Å", "structure": {"cell_A": [[7.058, 0.0, 0.0], [0.0, 7.271, 0.0], [0.0, 0.0, 51.84]], "symbols": "F F F Ba Ge F F F F F F Ba Ge F F F F F F Ba Ge F F F F F F Ba Ge F F F F F F Ba Ge F F F F F F Ba Ge F F F F F F Ba Ge F F F F F F Ba Ge F F F F F F Ba Ge F F F O O Zr Zr O O O O Zr Zr O O O O Zr Zr O O O O Zr Zr O O O O Zr Zr O O O O Zr Zr O O O O Zr Zr O O O O Zr Zr O O O O Zr Zr O O O O Zr Zr O O O O Zr Zr O O O O Zr Zr O O O O Zr Zr O O O O Zr Zr O O", "substrate_atoms": 72, "positions_from_the_learned_potential_A": [[4.66, 7.27, 6.51], [6.94, 1.23, 7.19], [6.95, 6.05, 7.18], [2.26, 0.0, 8.05], [5.84, 0.0, 7.85], [0.05, 3.64, 8.65], [4.77, 5.99, 8.62], [4.76, 1.27, 8.63], [2.27, 4.87, 9.21], [2.27, 2.41, 9.21], [6.87, 0.0, 9.37], [4.77, 3.64, 10.04], [1.19, 3.64, 10.0], [2.44, 0.0, 10.74], [0.18, 2.38, 10.8], [0.18, 4.9, 10.8], [4.59, 1.24, 11.44], [4.6, 6.03, 11.44], [2.34, 3.64, 11.39], [7.04, 0.0, 12.13], [3.52, 7.27, 12.18], [4.8, 3.64, 12.82], [2.45, 6.02, 12.9], [2.45, 1.25, 12.9], [6.96, 4.89, 13.55], [6.96, 2.38, 13.55], [4.61, 0.0, 13.62], [2.35, 3.64, 14.27], [5.88, 3.64, 14.27], [0.1, 0.0, 14.92], [4.8, 2.38, 15.0], [4.8, 4.89, 15.0], [2.26, 1.25, 15.65], [2.26, 6.02, 15.65], [6.96, 3.64, 15.72], [4.71, 0.0, 16.37], [1.18, 0.0, 16.37], [2.45, 3.64, 17.02], [0.1, 6.02, 17.1], [0.1, 1.25, 17.1], [4.61, 4.89, 17.75], [4.61, 2.38, 17.75], [2.26, 0.0, 17.82], [0.0, 3.64, 18.47], [3.53, 3.64, 18.47], [4.8, 0.0, 19.12], [2.45, 2.38, 19.19], [2.45, 4.89, 19.19], [6.96, 1.25, 19.84], [6.96, 6.02, 19.84], [4.61, 3.64, 19.92], [2.35, 7.26, 20.55], [5.89, 0.01, 20.55], [0.01, 3.49, 21.38], [4.82, 6.05, 21.35], [4.79, 1.26, 21.25], [2.16, 4.76, 21.8], [2.18, 2.26, 22.16], [6.98, 0.05, 22.0], [4.63, 3.65, 22.66], [1.15, 3.63, 22.77], [2.56, 6.8, 23.49], [0.08, 2.48, 23.68], [0.06, 4.93, 23.41], [4.71, 1.11, 23.88], [4.69, 5.91, 24.45], [2.29, 3.88, 24.1], [0.11, 7.25, 24.69], [3.63, 0.05, 24.84], [2.68, 6.43, 26.15], [2.49, 1.37, 25.1], [4.77, 0.38, 26.25], [1.78, 7.18, 45.33], [1.73, 3.68, 45.18], [3.58, 3.6, 44.35], [7.03, 3.59, 44.23], [3.22, 1.83, 43.52], [3.5, 5.35, 43.28], [5.25, 3.51, 42.72], [1.42, 3.69, 42.43], [1.77, 1.71, 41.79], [1.84, 5.46, 41.52], [3.45, 2.35, 40.89], [0.16, 1.9, 40.49], [1.93, 0.08, 40.16], [1.66, 4.23, 39.71], [3.63, 3.63, 39.15], [7.05, 3.5, 38.82], [2.95, 1.9, 38.29], [3.44, 5.26, 37.77], [5.21, 3.44, 37.57], [1.18, 3.72, 37.05], [1.76, 1.68, 36.52], [1.87, 5.45, 36.19], [3.43, 2.42, 35.64], [0.18, 1.89, 35.12], [1.94, 0.08, 34.93], [1.66, 4.23, 34.42], [3.63, 3.63, 33.86], [7.05, 3.5, 33.54], [2.95, 1.9, 33.0], [3.44, 5.27, 32.52], [5.19, 3.44, 32.31], [1.21, 3.75, 31.74], [1.76, 1.68, 31.25], [1.76, 5.47, 30.78], [3.4, 2.45, 30.38], [0.12, 1.86, 30.1], [1.92, 0.16, 29.44], [1.67, 4.36, 28.86], [3.52, 3.55, 28.57], [6.68, 4.56, 28.21], [3.1, 1.78, 27.74], [4.64, 5.03, 27.6], [5.31, 3.55, 45.33], [5.26, 0.04, 45.18], [0.05, 7.24, 44.35], [3.5, 7.22, 44.23], [6.75, 5.46, 43.52], [7.03, 1.71, 43.28], [1.72, 7.15, 42.72], [4.94, 0.06, 42.43], [5.3, 5.35, 41.79], [5.37, 1.82, 41.52], [6.98, 5.99, 40.89], [3.69, 5.53, 40.49], [5.46, 3.72, 40.16], [5.19, 0.6, 39.71], [0.1, 7.27, 39.15], [3.52, 7.13, 38.82], [6.48, 5.53, 38.29], [6.97, 1.62, 37.77], [1.68, 7.08, 37.57], [4.71, 0.08, 37.05], [5.29, 5.32, 36.52], [5.4, 1.81, 36.19], [6.96, 6.05, 35.64], [3.71, 5.53, 35.12], [5.47, 3.71, 34.93], [5.19, 0.6, 34.42], [0.1, 7.27, 33.86], [3.52, 7.13, 33.54], [6.48, 5.53, 33.0], [6.97, 1.65, 32.58], [1.64, 7.06, 32.2], [4.74, 0.08, 31.76], [5.22, 5.29, 31.23], [5.35, 1.85, 30.96], [6.87, 5.78, 30.08], [3.63, 5.62, 29.91], [5.4, 3.7, 29.68], [5.25, 0.64, 29.04], [0.15, 0.89, 28.33], [3.63, 7.12, 28.24], [0.09, 6.41, 27.29], [6.91, 2.65, 27.41]], "relaxed_positions_A": [[4.66, 7.27, 6.51], [6.94, 1.23, 7.19], [6.95, 6.05, 7.18], [2.26, 0.0, 8.05], [5.84, 0.0, 7.85], [0.05, 3.64, 8.65], [4.77, 5.99, 8.62], [4.76, 1.27, 8.63], [2.27, 4.87, 9.21], [2.27, 2.41, 9.21], [6.87, 0.0, 9.37], [4.77, 3.64, 10.04], [1.19, 3.64, 10.0], [2.44, 0.0, 10.74], [0.18, 2.38, 10.8], [0.18, 4.9, 10.8], [4.59, 1.24, 11.44], [4.6, 6.03, 11.44], [2.34, 3.64, 11.39], [7.04, 0.0, 12.13], [3.52, 7.27, 12.18], [4.8, 3.64, 12.82], [2.45, 6.02, 12.9], [2.45, 1.25, 12.9], [6.96, 4.89, 13.55], [6.96, 2.38, 13.55], [4.61, 0.0, 13.62], [2.35, 3.64, 14.27], [5.88, 3.64, 14.27], [0.1, 0.0, 14.92], [4.8, 2.38, 15.0], [4.8, 4.89, 15.0], [2.26, 1.25, 15.65], [2.26, 6.02, 15.65], [6.96, 3.64, 15.72], [4.71, 0.0, 16.37], [1.18, 0.0, 16.37], [2.45, 3.64, 17.02], [0.1, 6.02, 17.1], [0.1, 1.25, 17.1], [4.61, 4.89, 17.75], [4.61, 2.38, 17.75], [2.26, 0.0, 17.82], [0.0, 3.64, 18.47], [3.53, 3.64, 18.47], [4.8, 0.0, 19.12], [2.45, 2.38, 19.19], [2.45, 4.89, 19.19], [6.96, 1.25, 19.84], [6.96, 6.02, 19.84], [4.61, 3.64, 19.92], [2.36, 7.26, 20.6], [5.88, 0.01, 20.56], [0.02, 3.5, 21.35], [4.83, 6.04, 21.34], [4.79, 1.27, 21.24], [2.17, 4.77, 21.79], [2.18, 2.27, 22.14], [6.98, 0.05, 21.99], [4.64, 3.65, 22.71], [1.15, 3.64, 22.76], [2.57, 6.8, 23.45], [0.08, 2.48, 23.64], [0.06, 4.94, 23.38], [4.73, 1.1, 23.83], [4.69, 5.91, 24.41], [2.28, 3.89, 24.1], [0.12, 7.25, 24.73], [3.64, 0.05, 24.81], [2.69, 6.43, 26.09], [2.5, 1.39, 25.02], [4.78, 0.39, 26.2], [1.77, 7.19, 45.32], [1.72, 3.68, 45.17], [3.58, 3.6, 44.34], [7.03, 3.59, 44.22], [3.22, 1.83, 43.5], [3.5, 5.35, 43.26], [5.24, 3.51, 42.71], [1.41, 3.69, 42.41], [1.77, 1.71, 41.78], [1.83, 5.46, 41.5], [3.44, 2.35, 40.87], [0.16, 1.9, 40.47], [1.93, 0.09, 40.15], [1.66, 4.23, 39.69], [3.63, 3.63, 39.13], [7.05, 3.5, 38.81], [2.94, 1.9, 38.28], [3.44, 5.26, 37.76], [5.2, 3.44, 37.55], [1.18, 3.72, 37.03], [1.75, 1.68, 36.5], [1.86, 5.45, 36.18], [3.42, 2.42, 35.62], [0.17, 1.9, 35.11], [1.94, 0.08, 34.92], [1.66, 4.23, 34.4], [3.63, 3.63, 33.84], [7.05, 3.5, 33.52], [2.94, 1.9, 32.99], [3.44, 5.28, 32.5], [5.19, 3.44, 32.29], [1.2, 3.75, 31.71], [1.75, 1.69, 31.24], [1.76, 5.47, 30.77], [3.39, 2.44, 30.35], [0.12, 1.87, 30.07], [1.93, 0.15, 29.43], [1.67, 4.36, 28.83], [3.51, 3.54, 28.54], [6.68, 4.55, 28.2], [3.08, 1.76, 27.72], [4.63, 5.03, 27.58], [5.3, 3.55, 45.32], [5.25, 0.04, 45.17], [0.05, 7.24, 44.34], [3.5, 7.22, 44.22], [6.75, 5.47, 43.5], [7.03, 1.71, 43.26], [1.72, 7.15, 42.71], [4.94, 0.06, 42.41], [5.29, 5.35, 41.78], [5.36, 1.83, 41.5], [6.97, 5.99, 40.87], [3.69, 5.54, 40.47], [5.46, 3.72, 40.15], [5.19, 0.6, 39.69], [0.1, 7.27, 39.13], [3.52, 7.14, 38.81], [6.47, 5.54, 38.28], [6.97, 1.63, 37.76], [1.67, 7.08, 37.55], [4.71, 0.08, 37.03], [5.28, 5.32, 36.5], [5.39, 1.81, 36.18], [6.95, 6.05, 35.62], [3.7, 5.53, 35.11], [5.47, 3.71, 34.92], [5.19, 0.6, 34.4], [0.1, 7.27, 33.84], [3.52, 7.14, 33.52], [6.47, 5.54, 32.99], [6.97, 1.65, 32.55], [1.64, 7.06, 32.18], [4.75, 0.08, 31.73], [5.22, 5.29, 31.22], [5.35, 1.85, 30.94], [6.87, 5.78, 30.06], [3.63, 5.61, 29.89], [5.4, 3.69, 29.64], [5.25, 0.64, 29.01], [0.17, 0.88, 28.32], [3.64, 7.1, 28.23], [0.09, 6.41, 27.26], [6.91, 2.63, 27.4]], "largest_force_eV_per_A": 0.057}, "notes_on_the_results": {"warnings": ["BaGeF₆'s bare levels, and so the dipole, are those of its partly filled plane, and may be far from a real surface's. So may the line-up, where the crystals hardly bond.", "ZrO₂'s bare levels, and so the dipole, are those of its partly filled plane, and may be far from a real surface's. So may the line-up, where the crystals hardly bond.", "The joined cell has rearranged, moving an atom of O in ZrO₂ by 1.3 Å, and another search could end elsewhere."]}, "run_times": ["structure search with the learned potential PET-MAD and D3 (156 atoms): 489 s on 16 vCPUs (AMD EPYC).", "r²SCAN+rVV10 potentials and edges of a bulk crystal in our DFT code, 2 runs (8 to 12 atoms): 5 to 8 s each on 16 vCPUs (AMD EPYC, Intel Xeon).", "HSE06 band edges of a bulk crystal in our DFT code, 2 runs (8 to 12 atoms): 8 to 10 s each on 16 vCPUs (AMD EPYC, Intel Xeon).", "r²SCAN+rVV10 relaxation of a slab in our DFT code, 3 runs (72 to 156 atoms): 32 to 333 s each on 16 vCPUs (Intel Xeon).", "r²SCAN+rVV10 single point of a slab in our DFT code, 3 runs (72 to 156 atoms): 39 to 356 s each on 16 vCPUs (AMD EPYC, Intel Xeon)."]}